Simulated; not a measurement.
{"material": "Pm-3m RuAl(110) on F-43m AlSb(110)", "family": "metals on semiconductors and insulators", "design": {"substrate": "AlSb", "film": "RuAl", "fit": 1}, "method": "One abrupt interface between two stoichiometric slabs in vacuum, at 0 K, with the film strained to the substrate. Indices are on the axes of each space group's standard setting. Each crystal was relaxed beforehand in r²SCAN+rVV10 in VASP. The learned potential PET-MAD ranked its faces and endings, and with D3 chose the arrangement, and but for magnetic metals and some other magnets set the film's thinning and inner displacements and each slab's far face, which DFT holds as they are. r²SCAN+rVV10 in our DFT code (PAW, 480 eV, dipole correction) relaxed up to 6 Å on each side of the interface, and the same atoms of each slab alone, for up to three pairs of endings. The values are those of the pair with the highest work of separation less the cost of its two cuts, which is the potential's less what the bare slabs gain in DFT. Band edges are those of the unstrained bulk crystals in HSE06, plus any spin–orbit shift from r²SCAN in VASP, lined up by the atoms' potentials in each slab's middle, and followed to the interface along any field there.", "check_against_measurements": {"summary": "The barriers were compared with published measurements on 249 pairs, whatever face was measured and with a pair's two barriers related by its measured gap, and were 0.45 eV off for electrons and 0.53 for holes (root mean square), with the largest misses on wide gaps. Their differences between two substrates under one metal beat predicting none, though for electrons only narrowly without the gaps of over 5 eV, but those between two metals on one substrate didn't: they were 0.44 eV off against 0.38, though 70% of those measured at 0.2 eV or more had the right sign. The works were compared with those of 62 pairs, mostly from liquid drops on ceramics or glass and then raised by 28% (the median by which the solid metals' calculated surface energies exceed their liquids' measured surface tensions), and were 0.76 J/m² too high on average, most of all on nitrides, SiC and diamond, and their differences were worse than predicting none (1.04 against 0.54 J/m²). The dipole is unchecked. Where two metals' barriers were calculated to differ by 0.65 eV or more, the measured difference was typically a third of that, so a ranking of metals is the calculation's, and may not hold in real contacts. The 25 electron barriers that were calculated at 0.6 eV or less, with 1.5 eV or more for holes, were 0.5 eV too low on average. About a fifth of the library was added after this comparison: most of its magnets, ordered alloys and semimetals, every crystal of over 24 atoms, and those with Pr, Nd or a noble gas. Eleven electron barriers with those metals, seven of them Cr's, were then 0.77 eV off, or 0.43 without Cr on BN, which was 2.2 eV too low. Three more were stopped unfinished.", "properties": {"electron barrier": {"bar": "missed, with an error in a change of substrate of 0.63 eV, against a bar of 0.40 and 1.31 for predicting no change", "least_change_taken_as_resolved": "0.65 eV"}, "hole barrier": {"bar": "missed, with an error in a change of substrate of 0.80 eV, against a bar of 0.40 and 1.71 for predicting no change", "least_change_taken_as_resolved": "0.8 eV"}}, "failed": {"a barrier's change between two metals on one substrate": "an error of 0.44 eV, against a bar of 0.40 and 0.38 for predicting no change", "work of separation": "an error in a change of 1.04 J/m², against a bar of 0.45 and 0.54 for predicting no change"}}, "known_limit": "Against measurements of liquid metals on crystals with a gap, this method's works of separation did worse than predicting no change. They are those of ideal, clean faces, and can be many times the measured ones, above all on diamond, SiC and nitrides. Our DFT code often warns that a k-mesh, which is shifted off Γ, lacks the crystal's symmetry. For 107 bulk crystals with that warning, the HSE06 gaps were within 0.1 eV of VASP's. Its effect on the slabs is untested.", "warnings": ["Nothing tests how far the two crystals would react in time, or whether this interface could be grown. Other faces, endings or oxygen contents can give very different values."], "substrate": {"formula": "AlSb", "space_group": "F-43m", "lattice_lengths_A": [6.165, 6.165, 6.165], "face": "(110)", "cells_in_the_ending": 1, "outer_planes_before_relaxing": "AlSb, AlSb at 2.2 Å", "on_the_relaxed_bare_face": "each element's outermost atom lies at a depth of 0.0 Å for Sb and 0.8 Å for Al", "hse06_gap_eV": 1.55, "r2scan_rvv10_gap_without_spin_orbit_coupling_eV": 1.45, "spin_orbit_coupling_included": true, "bare_ionisation_energy_eV": 5.07, "bare_electron_affinity_eV": 3.52}, "film": {"formula": "RuAl", "space_group": "Pm-3m", "lattice_lengths_A": [2.979, 2.979, 2.979], "face": "(110)", "cells_in_the_ending": 1, "outer_planes_before_relaxing": "RuAl, RuAl at 2.1 Å", "on_the_relaxed_bare_face": "each element's outermost atom lies at a depth of 0.0 Å for Ru and 0.0 Å for Al", "note": "The lattice lengths are the unstrained crystal's, and the bare levels the strained film's.", "bare_work_function_eV": 4.78}, "fit": "2 cells of RuAl(110) on 1 of AlSb(110), with [1-10] along [1-10], in 26.9 Å² and 46 atoms; the film is strained by +3.5% and +3.5% in the plane and −2.3% along its normal", "values": {"electron_barrier_eV": 0.9, "hole_barrier_eV": 0.66, "work_of_separation_J_per_m2": 2.51, "shortest_distance_across_A": 2.41, "interface_dipole_eV": 0.37}, "standard_errors": {}, "definitions": {"electron_barrier_eV": "The substrate's conduction edge less the Fermi level.", "hole_barrier_eV": "The Fermi level less the substrate's valence edge.", "work_of_separation_J_per_m2": "The energy to part the interface into two relaxed slabs, with the film still strained.", "shortest_distance_across_A": "The shortest distance between an atom of the substrate and one of the film.", "interface_dipole_eV": "How far joining raises the film's levels against the substrate's, from where a common vacuum level puts them."}, "search": ["the learned potential PET-MAD, with D3's dispersion, relaxed 32 placings, and has a work of separation of 2.51 J/m² for this one", "AlSb ends, before relaxing and in one cell of its face, in AlSb, AlSb at 2.2 Å", "RuAl ends, before relaxing and in one cell of its face, in RuAl, RuAl at 2.1 Å"], "other_endings": [], "bonding": "shortest distance across 2.41 Å (Ru–Al, the film's atom first); contacts within 1.17 times their covalent radii and 0.7 Å of both atoms' shortest: Ru–Al 7.4 per nm² at 2.41–2.47 Å, Al–Sb 7.4 per nm² at 2.68–2.90 Å, Ru–Sb 7.4 per nm² at 2.93 Å", "structure": {"cell_A": [[4.359, 0.0, 0.0], [0.0, 6.165, 0.0], [0.0, 0.0, 48.0]], "symbols": "Al Sb Al Sb Al Sb Al Sb Al Sb Al Sb Al Sb Al Sb Al Sb Al Sb Al Sb Ru Al Ru Al Ru Al Ru Al Ru Al Ru Al Ru Al Ru Al Ru Al Ru Al Ru Al Ru Al", "substrate_atoms": 22, "positions_from_the_learned_potential_A": [[4.35, 0.49, 7.64], [2.18, 1.73, 6.83], [2.18, 3.06, 9.16], [0.0, 4.61, 9.3], [4.36, 0.02, 11.46], [2.18, 1.57, 11.41], [2.18, 3.08, 13.61], [0.0, 4.62, 13.61], [0.0, 0.0, 15.79], [2.18, 1.54, 15.79], [2.18, 3.08, 17.97], [0.0, 4.62, 17.97], [0.0, 0.0, 20.15], [2.18, 1.54, 20.15], [2.18, 3.08, 22.33], [0.0, 4.62, 22.33], [4.35, 0.01, 24.49], [2.18, 1.53, 24.5], [2.17, 3.1, 26.63], [4.35, 4.62, 26.67], [4.36, 5.76, 29.06], [2.17, 1.55, 28.81], [2.16, 1.36, 41.17], [4.34, 2.9, 41.15], [4.34, 1.36, 39.14], [2.16, 2.9, 39.17], [2.16, 1.36, 37.12], [4.34, 2.9, 37.1], [4.34, 1.35, 35.07], [2.16, 2.88, 35.08], [2.16, 1.36, 32.99], [4.34, 2.83, 33.03], [4.34, 1.4, 30.74], [2.16, 2.99, 31.07], [2.16, 4.44, 41.17], [4.34, 5.98, 41.15], [4.34, 4.44, 39.14], [2.16, 5.98, 39.17], [2.16, 4.44, 37.12], [4.34, 5.98, 37.1], [4.34, 4.44, 35.05], [2.16, 6.0, 35.08], [2.16, 4.44, 33.08], [4.34, 6.05, 32.97], [4.34, 4.46, 31.05], [2.16, 5.91, 31.06]], "relaxed_positions_A": [[4.35, 0.49, 7.64], [2.18, 1.73, 6.83], [2.18, 3.06, 9.16], [0.0, 4.61, 9.3], [4.36, 0.02, 11.46], [2.18, 1.57, 11.41], [2.18, 3.08, 13.61], [0.0, 4.62, 13.61], [0.0, 0.0, 15.79], [2.18, 1.54, 15.79], [2.18, 3.08, 17.97], [0.0, 4.62, 17.97], [0.0, 0.0, 20.15], [2.18, 1.54, 20.15], [2.18, 3.08, 22.33], [0.0, 4.62, 22.33], [4.35, 0.02, 24.5], [2.17, 1.56, 24.52], [2.17, 3.13, 26.67], [4.35, 4.65, 26.68], [4.35, 5.82, 29.05], [2.17, 1.54, 28.83], [2.16, 1.33, 41.18], [4.34, 2.87, 41.16], [4.34, 1.33, 39.14], [2.16, 2.87, 39.18], [2.16, 1.33, 37.13], [4.34, 2.87, 37.11], [4.34, 1.32, 35.07], [2.16, 2.84, 35.08], [2.16, 1.32, 32.98], [4.34, 2.81, 33.04], [4.34, 1.42, 30.78], [2.16, 2.96, 31.09], [2.16, 4.41, 41.18], [4.34, 5.95, 41.16], [4.34, 4.41, 39.14], [2.16, 5.95, 39.18], [2.16, 4.41, 37.13], [4.34, 5.95, 37.11], [4.34, 4.42, 35.04], [2.16, 5.98, 35.08], [2.16, 4.42, 33.1], [4.34, 6.0, 32.96], [4.34, 4.4, 30.99], [2.16, 5.86, 31.07]], "largest_force_eV_per_A": 0.026}, "run_times": ["structure search with the learned potential PET-MAD and D3 (46 atoms): 100 s on 16 vCPUs (Intel Xeon).", "r²SCAN+rVV10 potentials and edges of a bulk crystal in our DFT code (2 atoms): 8 s on 16 vCPUs (AMD EPYC).", "HSE06 band edges of a bulk crystal in our DFT code (2 atoms): 15 s on 16 vCPUs (AMD EPYC).", "r²SCAN+rVV10 relaxation of a slab in our DFT code, 3 runs (22 to 46 atoms): 18 to 106 s each on 16 vCPUs (AMD EPYC).", "r²SCAN+rVV10 single point of a slab in our DFT code, 3 runs (22 to 46 atoms): 13 to 66 s each on 16 vCPUs (AMD EPYC)."]}